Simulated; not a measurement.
{"formula": "FrRuCl6", "space_group": "R-3m", "property": "Bader charges", "method": {"name": "r²SCAN+rVV10, with Bader's analysis of the density", "program": "our DFT code", "known_error": "In our tests on over 100 crystals, our DFT code's and VASP's mean charges of an element differed by 0.01 e in the median, and by about 0.3 e at most, in perchlorates, where our DFT code's match a calculation with all the electrons."}, "notes": ["A Bader charge is not an oxidation state: in a salt it's usually smaller, and in an alloy it also counts how the atoms share the space.", "Our own script averages the atoms' charges, and gives any maximum of the density on a bond between two like atoms of a non-metal or metalloid to those atoms.", "The values leave out spin–orbit coupling.", "The remaining notes are on the crystal's structure and ground state.", "Nearly all the compounds of Fr from which the hull is built are copies of like elements' compounds, so a missing competing phase is likelier than usual.", "Without a U, the gap in r²SCAN+rVV10 of a compound with moments on an open d shell can be several times too narrow.", "The magnetic orders were compared without spin–orbit coupling, which is strong on Ru, and can change which is lowest.", "r²SCAN+rVV10 can choose the wrong magnetic order, or give one to a crystal that really has none."], "caution": "The crystal's structure or ground state is in some doubt; see the notes after the results.", "values": {"mean_charges_e": {"Fr": 0.92, "Ru": 1.59, "Cl": -0.42}, "mean_basin_volumes_Å3": {"Fr": 43.4, "Ru": 11.8, "Cl": 30.1}}, "structure": {"cell": {"a": 6.75, "c": 18.136}, "sites": [["Fr", "3a", 0, 0, 0], ["Ru", "3b", 0, 0, 0.5], ["Cl", "18h", 0.1613, 0.8387, 0.4272]], "relaxed_in": "r²SCAN+rVV10", "starting_structure": "a guess, made by putting other elements into another crystal's structure, with its cell estimated from like compounds, by learned potentials and a fit to DFT's volumes"}, "ground_state": {"method": "r²SCAN+rVV10", "program": "our DFT code", "energy_above_hull_meV_per_atom": 8, "magnetic_order": "antiferromagnetic"}, "notes_on_the_results": {"notes": ["The remaining notes are on the crystal's structure and ground state.", "A non-collinear magnetic order, of which none was calculated, is likely to be lower."]}, "run_times": {"this_property": ["Our DFT code, r²SCAN+rVV10 single point with Bader charges (16 atoms, 100 k-points, spin-polarised): 38 s on 16 vCPUs (Intel Xeon)."]}}